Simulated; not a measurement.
{"formula": "La2Mg17Ru4", "space_group": "I-42m", "property": "plasma frequency and Fermi velocity", "method": {"name": "r²SCAN", "program": "The DFT code and BoltzTraP2 26.3.1", "known_error": "In our tests on 28 metals, its plasma frequencies missed the measured ones by 13% in the median and were mostly too high, most of all in the magnets Fe and FeSn, at 1.7 and 2.6 times the measured."}, "notes": ["BoltzTraP2 interpolated the bands from 726 irreducible k-points. The sums over the Fermi surface are at 300 K, without spin–orbit coupling. The plasma frequency is Drude's, unscreened. All electrons are taken to have one mean free path λ, which isn't calculated. Correlations that make electrons heavier are left out."], "values": {"plasma_frequency_eV": 2.21, "rms_fermi_velocity_1e5_m_per_s": 2.93, "resistivity_times_mean_free_path_1e-16_ohm_m2": 32.4, "lowest_plasma_frequency_eV": 2.21, "highest_plasma_frequency_eV": 2.22, "resistivity_times_mean_free_path_along_best_axis_1e-16_ohm_m2": 30.6, "resistivity_times_mean_free_path_along_worst_axis_1e-16_ohm_m2": 33.4}, "structure": {"cell": {"a": 9.896, "c": 10.054}, "sites": [["La", "4e", 0, 0, 0.3472], ["Mg", "2a", 0, 0, 0], ["Mg", "8g", 0.3221, 0, 0.5], ["Mg", "8i", 0.2172, 0.2172, 0.0687], ["Mg", "16j", 0.0507, 0.2984, 0.8106], ["Ru", "8i", 0.1752, 0.1752, 0.3337]], "relaxed_in": "r²SCAN", "starting_structure": "a guess, made by putting other elements into another crystal's structure, and relaxing or resizing it with learned potentials"}, "ground_state": {"method": "r²SCAN", "program": "dft", "energy_above_hull_meV_per_atom": 10, "magnetic_order": "none"}, "notes_on_the_results": {"notes": ["The plasma frequency is 2.22 eV in the ab plane and 2.21 along c, with a root mean square of 2.21. On their own k-mesh, these sums have 0.47 states per eV and atom at the Fermi level.", "The resistivity times λ is 33.4 × 10⁻¹⁶ Ω m² in the ab plane and 30.6 along c, with a harmonic mean of 32.4."]}, "run_times": {"this_property": ["r²SCAN single point with band energies, 9 runs (23 atoms, 5×5×5 k-mesh): from 21 s (bands at 27 k-points) to 2.2 min (bands at 726 k-points) on 16 vCPUs (AMD EPYC), summing to 11 min.", "BoltzTraP2, band interpolation and Boltzmann transport, 5 runs (23 atoms, 8 bands): from 2 s (27 irreducible k-points) to 8 s (726 irreducible k-points) on 4 vCPUs (AMD EPYC), summing to 18 s.", "Together these used 2.9 vCPU-hours."]}}